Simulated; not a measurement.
{"formula": "LaAs3O9", "space_group": "Cmcm", "property": "Bader charges", "method": {"name": "r²SCAN, with Bader's analysis of the density", "program": "our DFT code", "known_error": "In our tests on over 100 crystals, our DFT code's and VASP's mean charges of an element differed by 0.01 e in the median, and by about 0.3 e at most, in perchlorates, where our DFT code's match a calculation with all the electrons."}, "notes": ["Sites are numbered by element in the order of the structure's list, and are given only where an element's atoms differ by 0.05 e or more.", "A Bader charge is not an oxidation state: in a salt it's usually smaller, and in an alloy it also counts how the atoms share the space.", "Our own script averages the atoms' charges, and gives any maximum of the density on a bond between two like atoms of a non-metal or metalloid to those atoms.", "The remaining notes are on the crystal's structure and ground state.", "The gap in r²SCAN is typically 20 to 30% too narrow, by our tests."], "structure": {"cell": {"a": 6.098, "b": 8.327, "c": 11.344}, "sites": [["La", "4c", 0, 0.2527, 0.25], ["As", "4a", 0, 0, 0], ["As", "8f", 0, 0.3845, 0.59], ["O", "4c", 0, 0.566, 0.25], ["O", "8f", 0, 0.1744, 0.6108], ["O", "8f", 0, 0.3956, 0.0694], ["O", "16h", 0.1968, 0.1021, 0.0953]], "relaxed_in": "r²SCAN", "starting_structure": "a guess, made by putting other elements into another crystal's structure, and relaxing or resizing it with learned potentials"}, "values": {"mean_charges_e": {"La": 2.3, "As": 2.91, "O": -1.23}, "charges_of_unlike_sites_e": {"As1": 2.87, "As2": 2.93, "O1": -1.26, "O2": -1.19, "O3": -1.24, "O4": -1.23}, "mean_basin_volumes_Å3": {"La": 19.0, "As": 5.9, "O": 11.9}}, "ground_state": {"method": "r²SCAN", "program": "our DFT code", "energy_above_hull_meV_per_atom": 89, "magnetic_order": "none"}, "notes_on_the_results": {"notes": ["The remaining notes are on the crystal's structure and ground state.", "Another structure of this formula, one built by analogy with a form of LaP₃O₉, in space group C222_1, lies 58 meV per atom below the crystal."]}, "run_times": {"this_property": ["Our DFT code, r²SCAN single point with Bader charges (26 atoms, 144 k-points): 19 s on 16 vCPUs (Intel Xeon)."]}}